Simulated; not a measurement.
{"series": "Adsorption of the methylaluminium chlorides on a free monolayer of WS₂, beyond DFT", "what_changes": "the number of Cl", "about": "These values are gathered from the members' own records, and the series may have further members that aren't given here. A pair of members is compared in the methods that have both. The methods disagree on it if two put it in opposite orders, each by more than any stated margin, and it's otherwise too close to tell if one is within that margin. Signs are counted likewise. A percentage is null where the mean size is within the margin. Agreement between methods doesn't show that they're right.", "quantities": [{"quantity": "adsorption energy, in eV", "methods_and_checks": ["Plane-wave PAW DFT, with one adsorbate in a periodic slab's cell. A learned potential proposed the poses, r²SCAN+rVV10 relaxed the best, and the other functionals took its lowest structure, which they relaxed again on metals and left as it was elsewhere, so another form may be lower in them. Each value is for the lowest structure found in which the adsorbate stays whole, counted from the clean slab and the free adsorbate, and is negative for binding. A member that reacted in every start, or in effect in its lowest structure, is missing. Reactions weren't searched for and no barrier was calculated, so a member with no remark on a lower product may be only metastable too. Members can also differ in their cell, as each one's coverage shows, and unlike surfaces in their slab's thickness and in how fully they're ended. The methods beyond DFT are single points on r²SCAN+rVV10's structures. The RPA takes the whole slab and PBEsol's orbitals, and rSE adds renormalised single excitations. A CCSD(T)-corrected value is RPA+rSE's on the slab, or failing that r²SCAN+rVV10's, plus CCSD(T)'s difference from it on a capped cluster."], "members": [{"member": "AlMe3", "note": "0.7 per nm²; Al partly bonded to the surface's S at 2.86 Å; counted from the monomer, though its vapour can be largely dimers; in r²SCAN+rVV10 its class is unchecked against measurements; in RPA+rSE its class is unchecked against measurements", "RPA+rSE": -0.53, "RPA": -0.4, "r²SCAN+rVV10": -0.53, "rev-vdW-DF2": -0.5, "RPBE-D3": -0.6, "HSE06-D3": -0.8, "ωB97M-V": -0.61}, {"member": "AlMe2Cl", "note": "0.7 per nm²; Al partly bonded to the surface's S at 2.80 Å; counted from the monomer, though its vapour can be largely dimers; in r²SCAN+rVV10 its class is unchecked against measurements; in RPA+rSE its class is unchecked against measurements", "RPA+rSE": -0.56, "RPA": -0.43, "r²SCAN+rVV10": -0.55, "rev-vdW-DF2": -0.53, "RPBE-D3": -0.63, "HSE06-D3": -0.86, "ωB97M-V": -0.63}, {"member": "AlCl3", "note": "0.7 per nm²; Al bonded to the surface's S at 2.58 Å; counted from the monomer, though its vapour can be largely dimers; in r²SCAN+rVV10 its class is unchecked against measurements; in RPA+rSE its class is unchecked against measurements", "RPA+rSE": -0.73, "RPA": -0.57, "r²SCAN+rVV10": -0.72, "rev-vdW-DF2": -0.68, "RPBE-D3": -0.8, "HSE06-D3": -1.09, "ωB97M-V": -0.78}], "agreement": {"margin": 0.05, "all methods": {"on_each_member's_sign": {"agree": 3, "disagree": 0}, "on_each_pair's_order": {"agree": 2, "disagree": 0, "too_close_to_tell": 1}}, "RPA against RPA+rSE": {"on_each_member's_sign": {"agree": 3, "disagree": 0}, "on_each_pair's_order": {"agree": 2, "disagree": 0, "too_close_to_tell": 1}, "mean_difference": 0.14, "mean_absolute_difference_as_percent_of_the_mean_size": 23.1, "mean_absolute_difference_in_changes_between_members_as_percent_of_their_mean_size": 15.0}, "r²SCAN+rVV10 against RPA+rSE": {"on_each_member's_sign": {"agree": 3, "disagree": 0}, "on_each_pair's_order": {"agree": 2, "disagree": 0, "too_close_to_tell": 1}, "mean_difference": 0.00667, "mean_absolute_difference_as_percent_of_the_mean_size": 1.1, "mean_absolute_difference_in_changes_between_members_as_percent_of_their_mean_size": 5.0}, "rev-vdW-DF2 against RPA+rSE": {"on_each_member's_sign": {"agree": 3, "disagree": 0}, "on_each_pair's_order": {"agree": 2, "disagree": 0, "too_close_to_tell": 1}, "mean_difference": 0.0367, "mean_absolute_difference_as_percent_of_the_mean_size": 6.0, "mean_absolute_difference_in_changes_between_members_as_percent_of_their_mean_size": 10.0}, "RPBE-D3 against RPA+rSE": {"on_each_member's_sign": {"agree": 3, "disagree": 0}, "on_each_pair's_order": {"agree": 2, "disagree": 0, "too_close_to_tell": 1}, "mean_difference": -0.07, "mean_absolute_difference_as_percent_of_the_mean_size": 11.5, "mean_absolute_difference_in_changes_between_members_as_percent_of_their_mean_size": 0.0}, "HSE06-D3 against RPA+rSE": {"on_each_member's_sign": {"agree": 3, "disagree": 0}, "on_each_pair's_order": {"agree": 2, "disagree": 0, "too_close_to_tell": 1}, "mean_difference": -0.31, "mean_absolute_difference_as_percent_of_the_mean_size": 51.1, "mean_absolute_difference_in_changes_between_members_as_percent_of_their_mean_size": 45.0}, "ωB97M-V against RPA+rSE": {"on_each_member's_sign": {"agree": 3, "disagree": 0}, "on_each_pair's_order": {"agree": 2, "disagree": 0, "too_close_to_tell": 1}, "mean_difference": -0.0667, "mean_absolute_difference_as_percent_of_the_mean_size": 11.0, "mean_absolute_difference_in_changes_between_members_as_percent_of_their_mean_size": 15.0}}}]}